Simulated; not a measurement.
{"series": "Wet etching by water, helped by NH₃, with 3 further water molecules: Si(NH₂)–NHSiH₃, with NH₂ or NHSiH₃ on the centre", "what_changes": "the number of NHSiH₃ groups on the centre", "about": "These values are gathered from the members' own records, and the series may have further members that aren't given here. A pair of members is compared in the methods that have both. The methods disagree on it if two put it in opposite orders, each by more than any stated margin, and it's otherwise too close to tell if one is within that margin. Signs are counted likewise. A percentage is null where the mean size is within the margin. Agreement between methods doesn't show that they're right.", "quantities": [{"quantity": "the free-energy barrier at 25 °C, in kJ/mol, as the largest rise from the separate reactants, their complex or an intermediate", "methods_and_checks": ["Each cluster is a free molecule, whose name gives the bond that breaks after a dash, or as atoms 1 and 2 of its SMILES, and one step's rate isn't a film's etch rate. The functionals' values are def2-TZVPD single points by PySCF 2.15.1, in SMD water unless another continuum is named, on B3LYP-D4's structures, which a learned potential proposed, and with B3LYP-D4's vibrations. Any CCSD(T) is Psi4 1.11's DLPNO, with MP2's correction to the basis limit and ωB97M-V's solvation. The separate reactants are the cluster alone, and the etchant with its waters, each at 1 mol/L but for water, which is pure. Every method's barrier is along the path whose top is the lowest found by ωB97M-V, though it may start from a minimum beside that path, and every method's highest free energy is on that same path, which needn't be the lowest by the other methods. These calculations missed their check against measurements. ωB97M-V's barriers are 13 kJ/mol (17%) off on average for molecules in water, and order 49 of 53 clearly different pairs rightly, but its differences are about as far off as the measured ones are large. Against films' etch rates it's 27 kJ/mol (30%) off for Si, Ge and their compounds, and 44 (54%) too low for metals' oxides. It orders only 24 of 35 clear pairs of films rightly, and wrongly makes nitride faster than silica in dilute HF, and Ge slower than Si in H₂O₂.", "Water's own path also runs in such a bath, so a barrier above water's doesn't mean that this etchant slows the step."], "members": [{"member": "Si(NH₂)₃–NHSiH₃", "note": "Associative.", "ωB97M-V": 69.9, "PBE0-D3(BJ)": 57.1, "r²SCAN-D4": 50.4, "LC-ωPBE-D3(BJ)": 65.6, "ωB97M-V in C-PCM": 88.0}, {"member": "Si(NHSiH₃)(NH₂)₂–NHSiH₃", "note": "Associative.", "ωB97M-V": 69.7, "PBE0-D3(BJ)": 59.6, "r²SCAN-D4": 54.7, "LC-ωPBE-D3(BJ)": 63.8, "ωB97M-V in C-PCM": 80.6}, {"member": "Si(NHSiH₃)₂(NH₂)–NHSiH₃", "note": "Associative.", "ωB97M-V": 69.9, "PBE0-D3(BJ)": 60.2, "r²SCAN-D4": 55.4, "LC-ωPBE-D3(BJ)": 63.6, "ωB97M-V in C-PCM": 82.5}], "agreement": {"margin": 4.0, "all methods": {"on_each_member's_sign": {"agree": 3, "disagree": 0}, "on_each_pair's_order": {"agree": 0, "disagree": 2, "too_close_to_tell": 1}}, "PBE0-D3(BJ) against ωB97M-V": {"on_each_member's_sign": {"agree": 3, "disagree": 0}, "on_each_pair's_order": {"agree": 0, "disagree": 0, "too_close_to_tell": 3}, "mean_difference": -10.9, "mean_absolute_difference_as_percent_of_the_mean_size": 15.6, "mean_absolute_difference_in_changes_between_members_as_percent_of_their_mean_size": null}, "r²SCAN-D4 against ωB97M-V": {"on_each_member's_sign": {"agree": 3, "disagree": 0}, "on_each_pair's_order": {"agree": 0, "disagree": 0, "too_close_to_tell": 3}, "mean_difference": -16.3, "mean_absolute_difference_as_percent_of_the_mean_size": 23.4, "mean_absolute_difference_in_changes_between_members_as_percent_of_their_mean_size": null}, "LC-ωPBE-D3(BJ) against ωB97M-V": {"on_each_member's_sign": {"agree": 3, "disagree": 0}, "on_each_pair's_order": {"agree": 0, "disagree": 0, "too_close_to_tell": 3}, "mean_difference": -5.5, "mean_absolute_difference_as_percent_of_the_mean_size": 7.9, "mean_absolute_difference_in_changes_between_members_as_percent_of_their_mean_size": null}, "ωB97M-V in C-PCM against ωB97M-V": {"on_each_member's_sign": {"agree": 3, "disagree": 0}, "on_each_pair's_order": {"agree": 0, "disagree": 0, "too_close_to_tell": 3}, "mean_difference": 13.9, "mean_absolute_difference_as_percent_of_the_mean_size": 19.9, "mean_absolute_difference_in_changes_between_members_as_percent_of_their_mean_size": null}}}, {"quantity": "the path's highest free energy above the separate reactants at 25 °C, in kJ/mol", "methods_and_checks": ["Each cluster is a free molecule, whose name gives the bond that breaks after a dash, or as atoms 1 and 2 of its SMILES, and one step's rate isn't a film's etch rate. The functionals' values are def2-TZVPD single points by PySCF 2.15.1, in SMD water unless another continuum is named, on B3LYP-D4's structures, which a learned potential proposed, and with B3LYP-D4's vibrations. Any CCSD(T) is Psi4 1.11's DLPNO, with MP2's correction to the basis limit and ωB97M-V's solvation. The separate reactants are the cluster alone, and the etchant with its waters, each at 1 mol/L but for water, which is pure. Every method's barrier is along the path whose top is the lowest found by ωB97M-V, though it may start from a minimum beside that path, and every method's highest free energy is on that same path, which needn't be the lowest by the other methods. These calculations missed their check against measurements. ωB97M-V's barriers are 13 kJ/mol (17%) off on average for molecules in water, and order 49 of 53 clearly different pairs rightly, but its differences are about as far off as the measured ones are large. Against films' etch rates it's 27 kJ/mol (30%) off for Si, Ge and their compounds, and 44 (54%) too low for metals' oxides. It orders only 24 of 35 clear pairs of films rightly, and wrongly makes nitride faster than silica in dilute HF, and Ge slower than Si in H₂O₂.", "Water's own path also runs in such a bath, so a barrier above water's doesn't mean that this etchant slows the step."], "members": [{"member": "Si(NH₂)₃–NHSiH₃", "ωB97M-V": 69.9, "PBE0-D3(BJ)": 57.1, "r²SCAN-D4": 50.4, "LC-ωPBE-D3(BJ)": 65.6, "ωB97M-V in C-PCM": 88.0}, {"member": "Si(NHSiH₃)(NH₂)₂–NHSiH₃", "ωB97M-V": 69.7, "PBE0-D3(BJ)": 59.6, "r²SCAN-D4": 54.7, "LC-ωPBE-D3(BJ)": 63.8, "ωB97M-V in C-PCM": 80.6}, {"member": "Si(NHSiH₃)₂(NH₂)–NHSiH₃", "ωB97M-V": 69.9, "PBE0-D3(BJ)": 60.2, "r²SCAN-D4": 55.4, "LC-ωPBE-D3(BJ)": 63.6, "ωB97M-V in C-PCM": 82.5}], "agreement": {"margin": 4.0, "all methods": {"on_each_member's_sign": {"agree": 3, "disagree": 0}, "on_each_pair's_order": {"agree": 0, "disagree": 2, "too_close_to_tell": 1}}, "PBE0-D3(BJ) against ωB97M-V": {"on_each_member's_sign": {"agree": 3, "disagree": 0}, "on_each_pair's_order": {"agree": 0, "disagree": 0, "too_close_to_tell": 3}, "mean_difference": -10.9, "mean_absolute_difference_as_percent_of_the_mean_size": 15.6, "mean_absolute_difference_in_changes_between_members_as_percent_of_their_mean_size": null}, "r²SCAN-D4 against ωB97M-V": {"on_each_member's_sign": {"agree": 3, "disagree": 0}, "on_each_pair's_order": {"agree": 0, "disagree": 0, "too_close_to_tell": 3}, "mean_difference": -16.3, "mean_absolute_difference_as_percent_of_the_mean_size": 23.4, "mean_absolute_difference_in_changes_between_members_as_percent_of_their_mean_size": null}, "LC-ωPBE-D3(BJ) against ωB97M-V": {"on_each_member's_sign": {"agree": 3, "disagree": 0}, "on_each_pair's_order": {"agree": 0, "disagree": 0, "too_close_to_tell": 3}, "mean_difference": -5.5, "mean_absolute_difference_as_percent_of_the_mean_size": 7.9, "mean_absolute_difference_in_changes_between_members_as_percent_of_their_mean_size": null}, "ωB97M-V in C-PCM against ωB97M-V": {"on_each_member's_sign": {"agree": 3, "disagree": 0}, "on_each_pair's_order": {"agree": 0, "disagree": 0, "too_close_to_tell": 3}, "mean_difference": 13.9, "mean_absolute_difference_as_percent_of_the_mean_size": 19.9, "mean_absolute_difference_in_changes_between_members_as_percent_of_their_mean_size": null}}}]}